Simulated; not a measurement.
{"film": "amorphous In₂O₃ (in cells of 150 atoms)", "atoms_in_a_cell": {"In": 60, "O": 90}, "method": "Plane-wave PAW calculations in our DFT code, on periodic amorphous cells of 52 to 72 metal atoms, which a learned potential quenched and r²SCAN relaxed. The other methods are single points there, and the nuclei are at rest. DD-PBE0 has 1/ε∞ of exact exchange, and HISS is a double range-separated hybrid. DD-RSH-CAM has Thomas and Fermi's range here, counting any filled outer d shells, which isn't fitted to ε(q) as the published method's is. In the gaps that share is 0.238 and that range 1.28 Å⁻¹, while for ε∞ DD-PBE0's share is 1.11 over r²SCAN's ε∞ of the cell. The structures are from the one k-point (¼, ¼, ¼), and the levels and masses from a 2×2×2 mesh that includes Γ. Permittivities are by perturbation theory, with the field on a shifted 2×2×2 mesh in r²SCAN, and at that one k-point in DD-PBE0, which lowered a hybrid's ε∞ by 1% in a cell of InGaZnO₄. The middle of the smooth cutoff is at 540 eV, or 510 in the hybrids and 570 in TASK, and the ageing's trials were at 330.", "film's_making": "The film is modelled by 6 cubic and periodic cells of 150 atoms, with no surface and no hydrogen of their own. They're fully oxidised (In at +3), so no cation dopes them, and they have no carriers. A learned potential cooled each from a melt, at 30 K/ps from 1,900 to 700 K, at no pressure. 6 more of this film's cells were dropped for beginning to crystallise. r²SCAN relaxed the cells to zero pressure, though a cube keeps a shear stress, mostly of 1 to 2 GPa, and aged them: it put a vacancy (neutral, and +2) or a proton at each O, or a hydride beside each metal atom, relaxed, undid that and relaxed again, and kept forms that were over 0.04 eV lower with no O–O or metal–metal bond. A wider search can still find lower ones. A sputtered or ALD film isn't made so, and its structure may differ.", "definitions": "The gap is from the highest filled level to the lowest empty one. The former is a localised tail state, so it isn't a Tauc gap. An edge's zero is the electrostatic potential within 0.5 Å of the O nuclei, less the free atom's, as a mean. It depends on the PAW datasets, so only changes between films in one method mean anything. Those aren't band offsets, since the zero moves with O's neighbours, as a core level does. The mass is the mean of three at the conduction band's minimum, with no carriers. The ions' part is harmonic and at fixed strain, and one soft mode can raise it greatly, so a film's is its cells' median. A metal atom is bonded to each O within 2.65 Å for In. The number of atoms that a state is spread over is the inverse of the sum of their shares' squares. Bragg strength is the mean of the three largest |⟨exp(ik·r)⟩|², and crystal-like atoms are counted by Steinhardt's q₆, each for the more ordered of the cations and the anions. A cell that passed 0.35 or 25% was dropped.", "known_errors": "The following tests are of the same methods in amorphous In–Ga–Zn oxides, and not in this film. In one cell of InGaZnO₄, Γ alone gave gaps within 0.05 eV (1.1%) of this mesh's in r²SCAN, TASK, HSE06, PBE0, DD-RSH-CAM and G₀W₀, and finer meshes raised r²SCAN's ε∞ by 0.4%. G₀W₀'s gap there, at Γ, was 21% wider from HSE06 than from r²SCAN. Before any ageing, eight cells of InGaZnO₄ that were three times as large had mean gaps at Γ 11 ± 4% narrower in r²SCAN and 7 ± 2% in HSE06 than eight of 168 atoms (with standard errors). So the gap isn't converged in size, probably since a larger cell holds a deeper tail state. In r²SCAN those cells were 1.3 ± 0.8% denser, and their mean bonds 0.1 to 0.2% longer. For ten cells drawn at random across the films, r²SCAN in VASP (at 600 eV, with its own PAW datasets) gave gaps at Γ 1.2 to 2.7% narrower than our DFT code's, and pressures of 0.8 to 1.1 GPa, which our DFT code's stiffnesses turn into 0.8 to 1.2% more volume. With harder datasets, at 750 eV and Γ alone, one of them had −0.6 GPa.", "lab_check": "Measured amorphous oxides with Sn, Si or Mg were compared with the nearest of our films, or with a mean of two. Films with W, Al, Hf or any other added cation weren't checked, nor were any masses, edges or permittivities. Four densities, of In–Si and In–Sn oxides, were 7.2% off in r²SCAN (root mean square), and their changes by 60% of the measured ones, which misses our bars of 5 and 50%. In–Si's three were 5 to 9% too high and In–Sn's 4% too low, but they were measured in different ways. With no bar set, ours were 16 and 21% denser than an ALD Sn–Zn oxide and SnO₂ from solution. The peaks of nine In–O, Sn–O and Zn–O bond lengths were 0.8% off (root mean square), within our bar of 2%. Against six measured gaps of oxides with Sn or Mg, HSE06's were 17 to 45% too narrow (31% on average), which misses our bar of 15%, r²SCAN's 63% and TASK's 36%, while DD-RSH-CAM's were on average 18% too wide. HISS's and DD-PBE0's were 12 and 15% off, either way (root mean squares). No method gave the changes from film to film better than guessing none, though the papers' ways of reading a gap differ by about as much as their films do. A measured gap is an extrapolated onset, which leaves out the tail states that set these.", "cell": 5, "structure_in_r²SCAN": {"cube's_side_Å": 12.4862, "positions_Å": ["In 7.381 10.334 6.712", "In 7.407 0.899 5.080", "In 2.350 7.893 0.787", "In 5.934 3.578 0.495", "In 11.931 0.584 10.866", "In 9.788 10.499 9.944", "In 12.244 2.847 0.570", "In 0.580 1.935 7.095", "In 1.910 6.827 10.235", "In 2.635 1.274 9.254", "In 6.791 7.302 4.826", "In 0.434 8.511 3.482", "In 4.506 10.453 0.918", "In 6.437 0.555 1.520", "In 5.181 7.044 2.213", "In 6.853 10.363 3.366", "In 7.101 0.698 8.402", "In 0.395 10.766 8.595", "In 11.428 7.398 9.273", "In 8.375 0.903 11.402", "In 2.082 2.492 3.877", "In 8.911 6.765 7.103", "In 6.194 4.542 6.639", "In 2.930 4.540 7.493", "In 6.475 10.028 10.202", "In 12.391 9.541 12.164", "In 10.971 9.095 6.519", "In 8.233 5.772 1.104", "In 8.794 4.444 4.720", "In 5.923 3.864 9.646", "In 3.188 4.037 11.148", "In 5.209 7.499 8.217", "In 10.072 11.898 1.257", "In 9.982 7.390 3.425", "In 0.964 11.534 5.507", "In 2.390 4.695 1.443", "In 0.217 3.967 9.708", "In 0.919 11.672 1.898", "In 10.108 10.928 4.106", "In 9.353 3.829 10.900", "In 5.420 3.605 3.797", "In 11.775 4.678 3.062", "In 2.614 1.375 0.625", "In 2.559 10.575 10.969", "In 8.079 9.035 0.832", "In 4.639 1.584 6.699", "In 3.981 12.179 3.841", "In 8.892 2.759 2.044", "In 4.960 0.469 11.067", "In 2.920 5.827 4.478", "In 5.108 7.000 11.432", "In 11.028 1.851 4.420", "In 3.990 9.094 4.806", "In 8.188 6.838 10.591", "In 11.411 6.610 0.030", "In 12.347 5.354 5.999", "In 10.106 12.453 7.334", "In 4.033 10.798 7.612", "In 1.831 8.087 6.902", "In 9.518 2.999 7.824", "O 6.157 12.348 6.612", "O 0.425 11.083 10.772", "O 7.005 8.181 2.754", "O 10.957 9.039 4.292", "O 6.439 7.842 9.946", "O 0.594 1.346 4.939", "O 11.169 6.909 6.938", "O 4.295 0.219 8.490", "O 6.531 2.559 2.310", "O 4.733 7.138 4.259", "O 0.492 3.997 7.488", "O 4.259 2.465 10.199", "O 3.792 3.165 0.528", "O 8.834 6.651 4.925", "O 9.391 7.222 9.038", "O 2.729 5.977 12.169", "O 2.458 10.379 8.907", "O 0.580 1.786 9.387", "O 3.272 11.050 5.579", "O 3.856 8.581 6.922", "O 6.748 5.053 4.585", "O 2.106 8.047 4.646", "O 8.544 0.833 1.112", "O 5.233 4.883 11.388", "O 8.300 9.608 11.183", "O 5.868 9.861 8.198", "O 11.101 11.310 5.941", "O 10.858 0.101 3.150", "O 1.437 2.891 1.888", "O 10.908 4.071 4.972", "O 9.983 11.979 11.577", "O 6.160 2.550 5.430", "O 3.531 4.066 3.197", "O 1.678 8.602 11.411", "O 4.172 4.528 5.764", "O 8.528 11.310 8.309", "O 2.417 0.474 2.613", "O 10.708 2.283 11.695", "O 11.126 9.492 8.663", "O 11.117 12.123 9.110", "O 8.506 1.311 6.938", "O 10.990 1.820 6.696", "O 8.240 11.377 4.937", "O 4.462 10.236 3.061", "O 10.643 3.994 9.237", "O 8.475 4.542 6.855", "O 9.610 7.522 1.418", "O 1.214 3.323 11.565", "O 6.439 1.678 12.039", "O 2.346 10.376 0.752", "O 4.506 0.154 0.793", "O 11.719 10.682 1.220", "O 6.723 6.799 6.894", "O 6.196 9.391 5.175", "O 0.480 0.746 0.361", "O 4.953 5.220 8.288", "O 8.156 3.724 0.306", "O 2.252 4.829 9.449", "O 4.705 10.608 11.225", "O 6.100 2.604 8.015", "O 8.864 2.259 4.146", "O 1.143 12.401 7.388", "O 0.909 7.751 8.691", "O 0.555 9.692 6.613", "O 0.885 10.589 3.674", "O 12.374 5.973 10.607", "O 8.894 8.878 6.543", "O 9.358 4.934 2.691", "O 2.918 6.553 2.341", "O 3.704 1.500 4.800", "O 6.161 5.300 1.757", "O 11.010 8.330 11.280", "O 7.723 4.837 9.965", "O 1.902 6.061 6.403", "O 11.043 2.755 2.362", "O 9.615 5.746 11.843", "O 4.480 8.230 0.611", "O 2.786 2.412 7.443", "O 11.891 6.612 3.908", "O 8.517 2.027 9.659", "O 8.960 10.373 2.327", "O 0.317 8.053 1.368", "O 2.828 0.302 11.147", "O 3.851 7.467 9.849", "O 6.130 12.431 3.528", "O 6.815 12.210 10.275", "O 7.152 7.246 12.453", "O 12.373 5.056 1.095", "O 1.100 4.436 4.307", "O 6.608 10.698 1.175"], "greatest_shear_stress_from_being_held_cubic_GPa": 1.8}, "network_in_r²SCAN": {"percent_of_atoms_by_their_number_of_bonds": {"In": {"5": 33, "6": 62, "7": 5}, "O": {"3": 20, "4": 79, "5": 1}}, "bonds'_quartiles_Å": {"In–O": [2.129, 2.179, 2.241]}, "percent_of_linked_polyhedra_that_share": {"a corner": 65, "an edge": 34, "a face": 1}, "radius_of_a_cell's_widest_void_to_the_nuclei_Å": 2.3, "Bragg_strength": 0.22, "percent_of_crystal-like_atoms": 2, "mean_Bader_charges_e": {"In": 1.93, "O": -1.29}}, "edge_states_in_HSE06": {"highest_filled": {"atoms_that_it_is_spread_over": 7, "percent_on": {"In": 6, "O": 94}}, "lowest_empty": {"atoms_that_it_is_spread_over": 139, "percent_on": {"In": 48, "O": 52}}}, "warnings_on_these_values": ["permittivities: soft_polar_mode", "DD-PBE0's ε∞: coarse_field_mesh"], "values": {"gap, in eV": {"r²SCAN": 0.99, "TASK": 1.85, "HSE06": 1.89, "HISS": 2.83, "DD-PBE0": 2.47, "DD-RSH-CAM": 3.14}, "valence edge against a reference at the O atoms, in eV": {"r²SCAN": -10.47, "TASK": -11.01, "HSE06": -11.15, "HISS": -12.19, "DD-PBE0": -11.48, "DD-RSH-CAM": -12.18}, "conduction edge against a reference at the O atoms, in eV": {"r²SCAN": -9.49, "TASK": -9.16, "HSE06": -9.26, "HISS": -9.36, "DD-PBE0": -9.01, "DD-RSH-CAM": -9.04}, "electron's effective mass, in m₀": {"r²SCAN": 0.176, "TASK": 0.223, "HSE06": 0.199}, "optical permittivity ε∞": {"r²SCAN": 4.68, "DD-PBE0": 4.24}, "ions' part of the static permittivity": {"r²SCAN": 12.4}, "density, in g/cm³": {"r²SCAN": 7.1}, "mean In–O bond, in Å": {"r²SCAN": 2.193}, "mean number of bonds of In": {"r²SCAN": 5.72}, "mean number of bonds of O": {"r²SCAN": 3.81}}, "ageing_in_r²SCAN": {"trials": 465, "distinct_lower_forms_found,_summed_over_their_rounds": 1, "lower_forms_taken": 1, "each_cell's_fall_in_energy_eV": [0.15], "like_trials_afterwards_at_random_sites": 24, "falls_of_over_0.04_eV_in_those": []}, "note_on_the_runs": "A run of the ageing, or of its test, holds up to about 50 relaxations, of which only the longest gives the steps and atoms below. A figure in a warning there is one run's.", "run_times": ["anneals by molecular dynamics, and relaxations with a learned potential, and not DFT, 7 runs (150 atoms): 87 to 180 s each on one shared H100.", "r²SCAN relaxation of the atoms and the volume, in our DFT code, 2 runs (150 atoms): 31 to 54 s each on 16 vCPUs (AMD EPYC 9755).", "rough r²SCAN relaxations that age the cell, in our DFT code, 155 runs (149 to 151 atoms): 180 to 1,622 s each on 8 vCPUs (AMD EPYC, AMD EPYC 9755, Intel Xeon).", "r²SCAN relaxations of the ageing's lower forms, in our DFT code (150 atoms): 66 s on 16 vCPUs (Intel Xeon 6975P-C).", "permittivities by perturbation theory, in r²SCAN and then DD-PBE0, in our DFT code (150 atoms): 81 s on one H100.", "single points in r²SCAN, TASK, HSE06, HISS, DD-PBE0, DD-RSH-CAM, with the search for lower states, in our DFT code (150 atoms): 199 s on one H100.", "effective masses by perturbation theory, in r²SCAN, TASK and HSE06, in our DFT code (150 atoms): 20 s on one H100.", "r²SCAN relaxations that test the cell's ageing, in our DFT code (150 atoms): 2,220 s on 16 vCPUs (Intel Xeon)."]}